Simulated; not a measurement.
{"material": "I4mm Pb₂ZrTiO₆(110) [perovskite (100)] on Fm-3m CaS(100)", "family": "junctions of semiconductors and insulators", "design": {"substrate": "CaS", "film": "Pb2ZrTiO6", "fit": 1}, "method": "One abrupt interface between two stoichiometric slabs in vacuum, at 0 K, with the film strained to the substrate. Indices are on the axes of each space group's standard setting. Each crystal was relaxed beforehand in r²SCAN+rVV10 in VASP. The learned potential PET-MAD ranked its faces and endings, and with D3 chose the arrangement, and but for magnetic metals and some other magnets set the film's thinning and inner displacements and each slab's far face, which DFT holds as they are. r²SCAN+rVV10 in our DFT code (PAW, 480 eV, dipole correction) relaxed up to 6 Å on each side of the interface, and the same atoms of each slab alone, for up to three pairs of endings. The values are those of the pair with the highest work of separation less the cost of its two cuts, which is the potential's less what the bare slabs gain in DFT. Band edges are those of the unstrained bulk crystals in HSE06, plus any spin–orbit shift, lined up by the atoms' potentials in each slab's middle, and followed to the interface along any field there. The spin–orbit shifts of Pb₂ZrTiO₆ are HSE06's own, on that build. They're how far the whole zone's edges move, against the mean potential, when the coupling is turned on.", "check_against_measurements": {"summary": "The valence offsets were compared with published measurements on 103 pairs, whatever face was measured, and the conduction offsets on 40, many of them derived from measured gaps. They were 0.91 and 0.93 eV off (root mean square). Half of the valence offsets were within 0.38 eV, but 19 missed by over 1 eV, and the worst by 3.9 eV. Sorted afterwards, those with a face that is said to be made neutral by a partly filled plane, or with a warning of a field, did no better than predicting no change, and those with a gap of over 6 eV were about 1.2 eV off. The work and the dipole are unchecked. About a fifth of the library was added after this comparison: most of its magnets, ordered alloys and semimetals, every crystal of over 24 atoms, and those with Pr, Nd or a noble gas.", "properties": {"valence offset": {"bar": "missed, with a mean error in a change of 0.92 eV, against a bar of 0.35 and 1.76 for predicting no change", "least_change_taken_as_resolved": "0.95 eV"}, "conduction offset": {"bar": "missed, with a mean error in a change of 0.70 eV, against a bar of 0.35 and 1.42 for predicting no change", "least_change_taken_as_resolved": "0.95 eV"}}}, "known_limit": "Our DFT code often warns that a k-mesh, which is shifted off Γ, lacks the crystal's symmetry. For 107 bulk crystals with that warning, the HSE06 gaps were within 0.1 eV of VASP's. Its effect on the slabs is untested.", "warnings": ["Pb₂ZrTiO₆ is a small ordered cell, which stands for a crystal whose mixed atoms are usually disordered. Its gap and band edges may differ from a random one's by a few tenths of an eV.", "Nothing tests how far the two crystals would react in time, or whether this interface could be grown. Other faces, endings or oxygen contents can give very different values."], "caution": "Some of these results are doubtful; see the notes after them.", "substrate": {"formula": "CaS", "space_group": "Fm-3m", "lattice_lengths_A": [5.684, 5.684, 5.684], "face": "(100)", "cells_in_the_ending": 1, "outer_planes_before_relaxing": "CaS, CaS at 2.8 Å", "on_the_relaxed_bare_face": "each element's outermost atom lies at a depth of 0.0 Å for S and 0.1 Å for Ca", "hse06_gap_eV": 3.39, "r2scan_rvv10_gap_without_spin_orbit_coupling_eV": 2.75, "spin_orbit_coupling_included": false, "bare_ionisation_energy_eV": 5.45, "bare_electron_affinity_eV": 2.06}, "film": {"formula": "Pb2ZrTiO6", "space_group": "I4mm", "lattice_lengths_A": [5.683, 5.683, 8.287], "face": "(110)", "cells_in_the_ending": 1, "outer_planes_before_relaxing": "ZrTiO₄, Pb₂O₂ at 2.0 Å", "on_the_relaxed_bare_face": "each element's outermost atom lies at a depth of 0.0 Å for O, 0.1 Å for Zr, 0.2 Å for Ti and 1.7 Å for Pb", "note": "The lattice lengths are the unstrained crystal's, and the bare levels the strained film's.", "hse06_gap_eV": 3.11, "r2scan_rvv10_gap_without_spin_orbit_coupling_eV": 2.58, "spin_orbit_coupling_included": true, "bare_ionisation_energy_eV": 5.77, "bare_electron_affinity_eV": 2.66}, "fit": "1 cell of Pb₂ZrTiO₆(110) on 2 of CaS(100), with [1-1-1] along [001], in 32.3 Å² and 78 atoms; the film is strained by +0.0% and −3.0% in the plane and +1.5% along its normal", "values": {"valence_offset_eV": -1.01, "conduction_offset_eV": -1.3, "work_of_separation_J_per_m2": 1.68, "shortest_distance_across_A": 2.46, "interface_dipole_eV": -0.7, "alignment": "staggered (type II), with the lower conduction edge in Pb₂ZrTiO₆ and the higher valence edge in CaS"}, "standard_errors": {}, "definitions": {"valence_offset_eV": "The film's valence edge less the substrate's.", "conduction_offset_eV": "The film's conduction edge less the substrate's.", "work_of_separation_J_per_m2": "The energy to part the interface into two relaxed slabs, with the film still strained.", "shortest_distance_across_A": "The shortest distance between an atom of the substrate and one of the film.", "interface_dipole_eV": "How far joining raises the film's levels against the substrate's, from where a common vacuum level puts them."}, "search": ["the learned potential PET-MAD, with D3's dispersion, relaxed 32 placings of 2 pairs of endings, and has a work of separation of 1.73 J/m² for this one", "CaS ends, before relaxing and in one cell of its face, in CaS, CaS at 2.8 Å", "Pb₂ZrTiO₆ ends, before relaxing and in one cell of its face, in ZrTiO₄, Pb₂O₂ at 2.0 Å", "Pb₂ZrTiO₆'s indices are on its ordered cell's axes, and its (110) is the (100) face of its parent perovskite"], "other_endings": ["in the same DFT with Pb₂ZrTiO₆ ending in Pb₂O₂, ZrTiO₄ at 2.1 Å, which ranks 0.77 J/m² behind: valence offset −0.34 eV, conduction offset −0.62 eV, dipole −0.28 eV and work of separation 0.92 J/m², with a bare ionisation energy of 5.51 eV for Pb₂ZrTiO₆ and O–Ca nearest across (its joined cell's furthest atom, of Pb, moved 0.32 Å; less sure, for a field in a slab and a slab that may have changed form)"], "bonding": "shortest distance across 2.46 Å (Ti–S, the film's atom first); contacts within 1.17 times their covalent radii and 0.7 Å of both atoms' shortest: Ti–S 3.1 per nm² at 2.46 Å, O–Ca 12.4 per nm² at 2.52–2.69 Å, Zr–S 3.1 per nm² at 2.54 Å", "structure": {"cell_A": [[4.019, 4.019, 0.0], [-4.019, 4.019, 0.0], [0.0, 0.0, 51.2]], "symbols": "Ca S Ca S Ca S Ca S Ca S Ca S Ca S Ca S Ca S Ca S Ca S Ca S Ca S Ca S O Pb Pb O Zr Ti O O O O O Pb Pb O Zr Ti O O O O O Pb Pb O Zr Ti O O O O O Pb Pb O Zr Ti O O O O O Pb Pb O Zr Ti O O O O", "substrate_atoms": 28, "positions_from_the_learned_potential_A": [[-4.02, 4.02, 6.84], [-2.01, 6.03, 6.76], [-2.01, 6.03, 9.6], [0.0, 8.04, 9.63], [0.0, 0.0, 12.46], [2.01, 2.01, 12.46], [2.01, 2.01, 15.3], [0.0, 0.0, 15.3], [0.0, 0.0, 18.14], [-2.01, 6.03, 18.14], [-2.01, 6.03, 20.92], [-4.02, 4.02, 21.0], [0.0, 0.01, 24.11], [2.0, 2.0, 23.64], [0.0, 4.02, 6.84], [-2.01, 2.01, 6.76], [-2.01, 2.01, 9.6], [0.0, 4.02, 9.63], [-0.0, 4.02, 12.46], [-2.01, 2.01, 12.46], [2.01, 6.03, 15.3], [-0.0, 4.02, 15.3], [-0.0, 4.02, 18.14], [-2.01, 2.01, 18.14], [-2.01, 2.01, 20.96], [0.0, 4.02, 21.0], [0.02, 4.05, 24.09], [-2.0, 2.02, 23.71], [-1.86, 5.55, 44.44], [-3.62, 4.07, 44.42], [0.16, 4.35, 44.4], [1.7, 6.15, 44.33], [2.05, 2.06, 42.45], [-1.93, 2.03, 42.49], [2.32, 4.05, 42.57], [-2.53, 3.91, 42.35], [-0.09, 2.32, 42.54], [0.01, 5.48, 42.38], [1.89, 5.91, 40.46], [0.14, 4.2, 40.37], [-3.8, 4.11, 40.31], [-2.06, 5.87, 40.35], [-1.94, 2.02, 38.36], [-1.93, 6.04, 38.36], [-2.11, 4.01, 38.36], [1.91, 3.88, 38.35], [-0.07, 5.88, 38.37], [0.05, 1.82, 38.35], [-2.07, 5.87, 36.38], [-3.81, 4.2, 36.37], [0.21, 4.21, 36.28], [1.94, 5.88, 36.27], [-1.94, 6.04, 34.28], [-1.93, 2.02, 34.28], [1.91, 4.01, 34.28], [-2.11, 3.88, 34.28], [-0.07, 1.86, 34.29], [0.05, 5.84, 34.28], [1.95, 5.87, 32.3], [0.21, 4.2, 32.29], [-3.81, 4.21, 32.2], [-2.08, 5.88, 32.19], [-1.94, 2.01, 30.22], [-1.94, 6.06, 30.24], [-2.2, 4.0, 30.23], [2.07, 3.88, 30.21], [-0.07, 5.78, 30.24], [0.07, 1.96, 30.2], [-1.99, 5.83, 28.24], [-3.8, 4.13, 28.23], [0.08, 4.23, 28.14], [1.86, 5.97, 28.11], [2.05, 2.06, 26.18], [-1.96, 2.06, 26.18], [2.35, 4.05, 26.12], [-2.43, 3.91, 26.12], [-0.09, 2.32, 26.15], [0.03, 5.56, 26.1]], "relaxed_positions_A": [[-4.02, 4.02, 6.84], [-2.01, 6.03, 6.76], [-2.01, 6.03, 9.6], [0.0, 8.04, 9.63], [0.0, 0.0, 12.46], [2.01, 2.01, 12.46], [2.01, 2.01, 15.3], [0.0, 0.0, 15.3], [0.0, 0.0, 18.14], [-2.01, 6.03, 18.14], [-2.01, 6.03, 20.91], [-4.02, 4.02, 21.02], [0.01, 0.0, 24.09], [1.99, 2.0, 23.65], [0.0, 4.02, 6.84], [-2.01, 2.01, 6.76], [-2.01, 2.01, 9.6], [0.0, 4.02, 9.63], [0.0, 4.02, 12.46], [-2.01, 2.01, 12.46], [2.01, 6.03, 15.3], [0.0, 4.02, 15.3], [0.0, 4.02, 18.14], [-2.01, 2.01, 18.14], [-2.01, 2.01, 20.95], [0.0, 4.02, 21.02], [0.02, 4.04, 24.08], [-2.0, 2.01, 23.71], [-1.86, 5.56, 44.45], [-3.63, 4.07, 44.42], [0.15, 4.35, 44.4], [1.69, 6.15, 44.33], [2.04, 2.06, 42.45], [-1.93, 2.03, 42.49], [2.32, 4.05, 42.58], [-2.53, 3.91, 42.35], [-0.09, 2.33, 42.55], [0.01, 5.48, 42.39], [1.88, 5.91, 40.46], [0.14, 4.21, 40.37], [-3.8, 4.12, 40.32], [-2.06, 5.87, 40.35], [-1.95, 2.02, 38.37], [-1.93, 6.05, 38.37], [-2.11, 4.01, 38.37], [1.91, 3.88, 38.36], [-0.07, 5.88, 38.37], [0.05, 1.82, 38.36], [-2.07, 5.87, 36.38], [-3.81, 4.21, 36.38], [0.21, 4.21, 36.28], [1.94, 5.88, 36.27], [-1.95, 6.04, 34.29], [-1.93, 2.03, 34.29], [1.91, 4.01, 34.29], [-2.11, 3.88, 34.28], [-0.07, 1.86, 34.29], [0.05, 5.84, 34.28], [1.95, 5.87, 32.3], [0.21, 4.21, 32.3], [-3.81, 4.21, 32.21], [-2.08, 5.88, 32.19], [-1.93, 2.02, 30.22], [-1.94, 6.05, 30.24], [-2.21, 4.0, 30.24], [2.07, 3.88, 30.2], [-0.07, 5.78, 30.26], [0.07, 1.98, 30.21], [-1.99, 5.83, 28.24], [-3.81, 4.11, 28.21], [0.11, 4.21, 28.15], [1.85, 5.99, 28.11], [2.06, 2.04, 26.18], [-1.95, 2.05, 26.18], [2.36, 4.05, 26.13], [-2.45, 3.92, 26.12], [-0.09, 2.35, 26.16], [0.03, 5.55, 26.1]], "largest_force_eV_per_A": 0.006}, "notes_on_the_results": {"warnings": ["In the joined cell, through much of the slab of Pb₂ZrTiO₆, some distances between neighbours have changed by about 0.3 Å beyond any strain, so it may no longer have the structure that is named.", "The comparison with measurements had no search of the whole zone, and took every spin–orbit shift from r²SCAN, so it doesn't test how the edges of Pb₂ZrTiO₆ are found here."]}, "run_times": ["structure search with the learned potential PET-MAD and D3 (78 atoms): 207 s on 16 vCPUs (AMD EPYC).", "r²SCAN+rVV10 potentials and edges of a bulk crystal in our DFT code, 2 runs (2 to 10 atoms): 4 to 7 s each on 16 vCPUs (AMD EPYC).", "HSE06 band edges of a bulk crystal in our DFT code, 2 runs (2 to 10 atoms): 10 to 39 s each on 16 vCPUs (Intel Xeon).", "r²SCAN+rVV10 relaxation of a slab in our DFT code, 5 runs (28 to 78 atoms): 27 to 315 s each on 16 vCPUs (AMD EPYC, Intel Xeon).", "r²SCAN+rVV10 single point of a slab in our DFT code, 5 runs (28 to 78 atoms): 9 to 146 s each on 16 vCPUs (AMD EPYC, Intel Xeon).", "HSE06 band edges of CaS, at listed points and over the zone, in our DFT code (2 atoms): 6 s on 16 vCPUs (Intel Xeon).", "HSE06 band edges of Pb₂ZrTiO₆, at listed points and over the zone, in our DFT code (10 atoms): 21 s on 16 vCPUs (AMD EPYC).", "HSE06 band edges of Pb₂ZrTiO₆ over the zone, without and with spin–orbit coupling, each started from r²SCAN, in our DFT code (10 atoms): 351 s on 16 vCPUs (Intel Xeon)."]}